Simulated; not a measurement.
{"formula": "SrNi2S3", "space_group": "P4_12_12", "property": "elastic stiffness", "method": {"name": "r²SCAN, from the stresses under strains of about 1% with the atoms relaxed, at 0 K", "program": "dft", "known_error": "In our tests of r²SCAN on semiconductors and insulators without moments, the bulk modulus was typically 6% from the measured one (167 crystals), and the shear modulus 4%, mostly too high (57)."}, "notes": ["The constants are the independent ones, in Voigt's notation, with x along a and y in the plane of a and b.", "The first three moduli are a polycrystal's, as Hill's means of Reuss's and Voigt's bounds, and they give the sound speeds and the Debye temperature. The hydrostatic bulk modulus is a single crystal's, in the limit of zero pressure. The minimum conductivity is Cahill's estimate of what vibrations alone would carry in the same solid fully disordered, at high temperature, and isn't the crystal's.", "An elastically stable crystal can still have unstable vibrations."], "caution": "Some of these results are doubtful; see the notes after them.", "values": {"bulk_modulus_GPa": 59.7, "shear_modulus_GPa": 10.9, "young_modulus_GPa": 30.8, "poisson_ratio": 0.41, "elastically_stable": true, "elastic_constants_GPa": {"C11": 71.3, "C12": 62.2, "C13": 36.4, "C33": 129, "C44": 10.0, "C66": 4.9}, "density_g_per_cm3": 4.15, "hydrostatic_bulk_modulus_GPa": 59.3, "bulk_modulus_bounds_GPa": [59.3, 60.2], "shear_modulus_bounds_GPa": [7.7, 14.1], "universal_anisotropy_index": 4.2, "bulk_over_shear_modulus": 5.49, "young_moduli_along_x_y_z_GPa": [16.8, 16.8, 110], "linear_compressibilities_along_x_y_z_per_TPa": [6.36, 6.36, 4.15], "longitudinal_sound_speed_km_per_s": 4.23, "transverse_sound_speed_km_per_s": 1.62, "mean_sound_speed_km_per_s": 1.84, "debye_temperature_K": 201, "minimum_lattice_thermal_conductivity_W_per_m_K": 0.56}, "structure": {"cell": {"a": 6.4, "c": 11.767}, "sites": [["Sr", "4a", 0.2028, 0.2028, 0], ["Ni", "8b", 0.0021, 0.2502, 0.3754], ["S", "4a", 0.7475, 0.7475, 0], ["S", "8b", 0.1927, 0.2516, 0.7476]], "relaxed_in": "r²SCAN", "starting_structure": "a guess, made by putting other elements into a known structure and scaling its cell"}, "ground_state": {"method": "r²SCAN", "program": "dft", "energy_above_hull_meV_per_atom": 83, "magnetic_order": "none"}, "notes_on_the_results": {"notes": ["The crystal is so anisotropic that its polycrystal's shear modulus, and what follows from that, is only a rough guide.", "The remaining notes are on the crystal's structure and ground state.", "At its size, the gap in r²SCAN is typically 20 to 40% too narrow, by our tests, and can be under half the real one."]}, "run_times": {"this_property": ["r²SCAN relaxation in a fixed cell for the elastic constants, 5 runs (24 atoms, 128 k-points): from 25 s (1 step) to 1.9 min (5 steps) on 16 vCPUs (AMD EPYC), summing to 6.6 min.", "r²SCAN single point for the elastic constants (24 atoms, 128 k-points): 19 s on 16 vCPUs (AMD EPYC).", "Together these used 1.8 vCPU-hours."]}}